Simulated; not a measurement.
{"material": "P4₂/mnm RuIn₃(100) on Immm K₂PtS₂(001)", "family": "junctions of semiconductors and insulators", "design": {"substrate": "K2PtS2", "film": "RuIn3", "fit": 1}, "method": "One abrupt interface between two stoichiometric slabs in vacuum, at 0 K, with the film strained to the substrate. Indices are on the axes of each space group's standard setting. Each crystal was relaxed beforehand in r²SCAN+rVV10 in VASP. The learned potential PET-MAD ranked its faces and endings, and with D3 chose the arrangement, and but for magnetic metals and some other magnets set the film's thinning and inner displacements and each slab's far face, which DFT holds as they are. r²SCAN+rVV10 in our DFT code (PAW, 480 eV, dipole correction) relaxed up to 6 Å on each side of the interface, and the same atoms of each slab alone, for up to three pairs of endings. The values are those of the pair with the highest work of separation less the cost of its two cuts, which is the potential's less what the bare slabs gain in DFT. Band edges are those of the unstrained bulk crystals in HSE06, plus any spin–orbit shift from r²SCAN in VASP, lined up by the atoms' potentials in each slab's middle, and followed to the interface along any field there.", "check_against_measurements": {"summary": "The valence offsets were compared with published measurements on 103 pairs, whatever face was measured, and the conduction offsets on 40, many of them derived from measured gaps. They were 0.91 and 0.93 eV off (root mean square). Half of the valence offsets were within 0.38 eV, but 19 missed by over 1 eV, and the worst by 3.9 eV. Sorted afterwards, those with a face that is said to be made neutral by a partly filled plane, or with a warning of a field, did no better than predicting no change, and those with a gap of over 6 eV were about 1.2 eV off. The work and the dipole are unchecked. About a fifth of the library was added after this comparison: most of its magnets, ordered alloys and semimetals, every crystal of over 24 atoms, and those with Pr, Nd or a noble gas.", "properties": {"valence offset": {"bar": "missed, with a mean error in a change of 0.92 eV, against a bar of 0.35 and 1.76 for predicting no change", "least_change_taken_as_resolved": "0.95 eV"}, "conduction offset": {"bar": "missed, with a mean error in a change of 0.70 eV, against a bar of 0.35 and 1.42 for predicting no change", "least_change_taken_as_resolved": "0.95 eV"}}}, "known_limit": "Our DFT code often warns that a k-mesh, which is shifted off Γ, lacks the crystal's symmetry. For 107 bulk crystals with that warning, the HSE06 gaps were within 0.1 eV of VASP's. Its effect on the slabs is untested.", "warnings": ["Nothing tests how far the two crystals would react in time, or whether this interface could be grown. Other faces, endings or oxygen contents can give very different values."], "caution": "Some of these results are doubtful; see the notes after them.", "substrate": {"formula": "K2PtS2", "space_group": "Immm", "lattice_lengths_A": [3.61, 7.057, 9.307], "face": "(001)", "cells_in_the_ending": 1, "outer_planes_before_relaxing": "K, PtS₂ at 1.8 Å", "on_the_relaxed_bare_face": "each element's outermost atom lies at a depth of 0.0 Å for K, 1.5 Å for Pt and 1.5 Å for S", "hse06_gap_eV": 2.4, "r2scan_rvv10_gap_without_spin_orbit_coupling_eV": 1.49, "spin_orbit_coupling_included": true, "bare_ionisation_energy_eV": 2.67, "bare_electron_affinity_eV": 0.27}, "film": {"formula": "RuIn3", "space_group": "P4_2/mnm", "lattice_lengths_A": [7.008, 7.008, 7.279], "face": "(100)", "cells_in_the_ending": 1, "outer_planes_before_relaxing": "In, RuIn₂ at 1.1 Å, RuIn₂ at 2.4 Å (the cut goes through a plane of In₂, and leaves it partly filled, with In)", "on_the_relaxed_bare_face": "each element's outermost atom lies at a depth of 0.0 Å for In and 1.2 Å for Ru", "note": "The lattice lengths are the unstrained crystal's, and the bare levels the strained film's.", "hse06_gap_eV": 0.56, "r2scan_rvv10_gap_without_spin_orbit_coupling_eV": 0.38, "spin_orbit_coupling_included": true, "bare_ionisation_energy_eV": 4.6, "bare_electron_affinity_eV": 4.04}, "fit": "1 cell of RuIn₃(100) on 2 of K₂PtS₂(001), with [010] along [010], in 51.0 Å² and 106 atoms; the film is strained by +0.7% and −0.8% in the plane and +0.0% along its normal", "values": {"valence_offset_eV": 1.31, "conduction_offset_eV": -0.54, "work_of_separation_J_per_m2": 0.64, "shortest_distance_across_A": 2.74, "interface_dipole_eV": 3.23, "alignment": "straddling (type I), with the lower conduction edge in RuIn₃ and the higher valence edge in RuIn₃"}, "standard_errors": {"valence_offset_eV": 0.06, "conduction_offset_eV": 0.06, "interface_dipole_eV": 0.06}, "definitions": {"valence_offset_eV": "The film's valence edge less the substrate's.", "conduction_offset_eV": "The film's conduction edge less the substrate's.", "work_of_separation_J_per_m2": "The energy to part the interface into two relaxed slabs, with the film still strained.", "shortest_distance_across_A": "The shortest distance between an atom of the substrate and one of the film.", "interface_dipole_eV": "How far joining raises the film's levels against the substrate's, from where a common vacuum level puts them.", "standard_errors": "Rough allowances for tied endings, a field in a slab, charge in r²SCAN's bands or a semimetal's gap on the k-mesh. They aren't statistical, and leave out the method's own error."}, "search": ["the learned potential PET-MAD, with D3's dispersion, relaxed 32 placings, and has a work of separation of 0.81 J/m² for this one", "K₂PtS₂ ends, before relaxing and in one cell of its face, in K, PtS₂ at 1.8 Å", "RuIn₃ ends, before relaxing and in one cell of its face, in In, RuIn₂ at 1.1 Å, RuIn₂ at 2.4 Å (the cut goes through a plane of In₂, and leaves it partly filled, with In)"], "other_endings": [], "bonding": "shortest distance across 2.74 Å (In–Pt, the film's atom first); contacts within 1.17 times their covalent radii and 0.7 Å of both atoms' shortest: In–Pt 2.0 per nm² at 2.74 Å, Ru–K 2.0 per nm² at 2.83 Å, In–K 7.9 per nm² at 3.40–3.95 Å", "structure": {"cell_A": [[0.0, 7.057, 0.0], [-7.22, 0.0, 0.0], [0.0, 0.0, 61.44]], "symbols": "K Pt S S K K Pt S S K K Pt S S K K Pt S S K K Pt S S K K Pt S S K K Pt S S K K Pt S S K K Pt S S K K Pt S S K In In In Ru Ru In In In In In In Ru Ru In In In In In In Ru Ru In In In In In In Ru Ru In In In In In In Ru Ru In In In In In In Ru Ru In In In In In In Ru Ru In In In", "substrate_atoms": 50, "positions_from_the_learned_potential_A": [[-1.8, 3.53, 6.88], [-1.81, 0.0, 8.39], [-0.0, 1.53, 8.4], [-0.0, 5.53, 8.4], [-1.81, 3.53, 10.29], [-7.22, 0.0, 11.28], [-0.0, 3.53, 13.1], [-1.81, 5.06, 13.1], [-1.81, 1.99, 13.1], [-0.0, 0.0, 14.9], [-1.81, 3.53, 15.97], [-1.81, 0.0, 17.76], [-0.0, 1.54, 17.76], [-0.0, 5.52, 17.76], [-1.81, 3.53, 19.55], [-0.0, 0.0, 20.62], [-0.0, 3.53, 22.41], [-1.81, 5.06, 22.41], [-1.81, 1.99, 22.41], [-7.2, 7.04, 24.13], [-1.79, 3.54, 25.24], [-1.76, 0.05, 27.16], [-3.61, 1.55, 27.09], [-3.57, 5.56, 27.35], [-1.74, 3.28, 28.8], [-5.41, 3.53, 6.88], [-5.42, 0.0, 8.39], [-3.61, 1.53, 8.4], [-3.61, 5.53, 8.4], [-5.42, 3.53, 10.29], [-3.61, 0.0, 11.28], [-3.61, 3.53, 13.1], [-5.42, 5.06, 13.1], [-5.42, 1.99, 13.1], [-3.61, 0.0, 14.9], [-5.42, 3.53, 15.97], [-5.42, 0.0, 17.76], [-3.61, 1.54, 17.76], [-3.61, 5.52, 17.76], [-5.42, 3.53, 19.55], [-3.61, 0.0, 20.62], [-3.61, 3.53, 22.41], [-5.42, 5.06, 22.41], [-5.42, 1.99, 22.41], [-3.62, 0.02, 24.21], [-5.39, 3.55, 25.19], [-5.39, 7.05, 27.11], [-7.17, 1.52, 26.89], [-7.22, 5.55, 27.04], [-5.49, 3.58, 28.55], [-2.32, 2.06, 54.56], [-4.09, 4.78, 53.42], [-0.56, 4.78, 53.42], [-2.33, 6.81, 53.28], [-5.93, 3.47, 52.0], [-0.36, 1.28, 52.28], [-4.29, 1.29, 52.28], [-5.93, 5.9, 50.99], [-2.33, 5.85, 50.94], [-4.19, 3.39, 49.92], [-0.46, 3.39, 49.92], [-5.94, 1.23, 49.89], [-2.32, 4.74, 48.57], [-0.6, 6.92, 48.58], [-4.05, 6.97, 48.57], [-2.32, 2.32, 47.49], [-5.94, 2.33, 47.49], [-4.06, 4.78, 46.41], [-0.6, 4.74, 46.41], [-2.34, 6.96, 46.41], [-5.94, 3.43, 45.07], [-0.45, 1.25, 45.06], [-4.22, 1.21, 45.07], [-5.93, 5.86, 43.99], [-2.33, 5.85, 43.99], [-4.21, 3.4, 42.9], [-0.44, 3.45, 42.91], [-5.93, 1.21, 42.9], [-2.32, 4.74, 41.56], [-0.6, 6.92, 41.56], [-4.05, 6.97, 41.56], [-2.32, 2.32, 40.48], [-5.94, 2.33, 40.48], [-4.06, 4.78, 39.4], [-0.6, 4.74, 39.4], [-2.34, 6.96, 39.4], [-5.94, 3.43, 38.06], [-0.45, 1.25, 38.05], [-4.22, 1.21, 38.06], [-5.93, 5.86, 36.98], [-2.33, 5.85, 36.98], [-4.21, 3.4, 35.89], [-0.44, 3.45, 35.9], [-5.93, 1.21, 35.89], [-2.33, 4.8, 34.55], [-0.6, 6.91, 34.53], [-4.05, 6.93, 34.52], [-2.31, 2.39, 33.44], [-5.93, 2.37, 33.61], [-4.07, 4.82, 32.2], [-0.6, 4.82, 32.2], [-2.33, 6.97, 32.23], [-5.95, 3.24, 31.29], [-0.33, 1.26, 31.18], [-4.21, 1.41, 31.13], [-2.43, 6.49, 29.68]], "relaxed_positions_A": [[-1.8, 3.53, 6.88], [-1.81, 0.0, 8.39], [-0.0, 1.53, 8.4], [-0.0, 5.53, 8.4], [-1.81, 3.53, 10.29], [-7.22, 0.0, 11.28], [0.0, 3.53, 13.1], [-1.81, 5.06, 13.1], [-1.81, 1.99, 13.1], [0.0, 0.0, 14.9], [-1.81, 3.53, 15.97], [-1.81, 0.0, 17.76], [0.0, 1.54, 17.76], [0.0, 5.52, 17.76], [-1.81, 3.53, 19.55], [0.0, 0.0, 20.62], [0.0, 3.53, 22.41], [-1.81, 5.06, 22.41], [-1.81, 1.99, 22.41], [-7.21, 7.04, 24.17], [-1.82, 3.53, 25.27], [-1.81, 0.02, 27.15], [-3.64, 1.53, 27.07], [-3.61, 5.53, 27.19], [-1.8, 3.26, 28.88], [-5.41, 3.53, 6.88], [-5.42, 0.0, 8.39], [-3.61, 1.53, 8.4], [-3.61, 5.53, 8.4], [-5.42, 3.53, 10.29], [-3.61, 0.0, 11.28], [-3.61, 3.53, 13.1], [-5.42, 5.06, 13.1], [-5.42, 1.99, 13.1], [-3.61, 0.0, 14.9], [-5.42, 3.53, 15.97], [-5.42, 0.0, 17.76], [-3.61, 1.54, 17.76], [-3.61, 5.52, 17.76], [-5.42, 3.53, 19.55], [-3.61, 0.0, 20.62], [-3.61, 3.53, 22.41], [-5.42, 5.06, 22.41], [-5.42, 1.99, 22.41], [-3.62, 0.0, 24.23], [-5.42, 3.53, 25.22], [-5.43, 7.04, 27.06], [-7.22, 1.51, 26.94], [-7.25, 5.53, 27.0], [-5.5, 3.61, 28.57], [-2.31, 2.08, 54.62], [-4.07, 4.8, 53.48], [-0.54, 4.8, 53.47], [-2.31, 6.83, 53.34], [-5.92, 3.5, 52.06], [-0.34, 1.3, 52.34], [-4.27, 1.31, 52.33], [-5.91, 5.92, 51.05], [-2.31, 5.87, 51.0], [-4.17, 3.41, 49.98], [-0.44, 3.41, 49.98], [-5.92, 1.25, 49.95], [-2.3, 4.76, 48.63], [-0.58, 6.94, 48.63], [-4.03, 6.99, 48.62], [-2.3, 2.34, 47.55], [-5.92, 2.35, 47.55], [-4.04, 4.8, 46.47], [-0.58, 4.76, 46.47], [-2.32, 6.98, 46.47], [-5.92, 3.45, 45.12], [-0.43, 1.27, 45.12], [-4.2, 1.23, 45.12], [-5.91, 5.88, 44.05], [-2.31, 5.88, 44.04], [-4.19, 3.42, 42.96], [-0.42, 3.47, 42.97], [-5.91, 1.23, 42.96], [-2.3, 4.76, 41.62], [-0.58, 6.94, 41.62], [-4.03, 6.99, 41.61], [-2.3, 2.34, 40.54], [-5.92, 2.35, 40.54], [-4.04, 4.8, 39.46], [-0.58, 4.76, 39.46], [-2.32, 6.98, 39.46], [-5.92, 3.45, 38.11], [-0.43, 1.27, 38.11], [-4.2, 1.23, 38.11], [-5.91, 5.88, 37.04], [-2.31, 5.88, 37.03], [-4.19, 3.42, 35.95], [-0.42, 3.47, 35.96], [-5.91, 1.23, 35.95], [-2.31, 4.81, 34.56], [-0.58, 6.92, 34.58], [-4.03, 6.92, 34.58], [-2.29, 2.39, 33.53], [-5.9, 2.4, 33.68], [-4.05, 4.84, 32.29], [-0.58, 4.83, 32.29], [-2.31, 7.0, 32.32], [-5.93, 3.27, 31.34], [-0.3, 1.28, 31.25], [-4.21, 1.4, 31.18], [-2.33, 6.49, 29.78]], "largest_force_eV_per_A": 0.044}, "notes_on_the_results": {"warnings": ["The slab of RuIn₃ carries a field, by which its levels are put 0.39 eV lower at the interface than in its middle. The values are less sure for that.", "Alone, the slab of RuIn₃ has states deep in its gap, as a face that isn't fully reconstructed does. Its bare levels, the dipole and the work may therefore be far from a real surface's, and so may the line-up where the crystals hardly bond.", "The joined cell has next to no gap in r²SCAN, so the offsets depend on how the states there are filled."]}, "run_times": ["structure search with the learned potential PET-MAD and D3 (106 atoms): 207 s on 16 vCPUs (AMD EPYC).", "r²SCAN+rVV10 potentials and edges of a bulk crystal in our DFT code, 2 runs (5 to 16 atoms): 7 to 10 s each on 16 vCPUs (AMD EPYC, Intel Xeon).", "HSE06 band edges of a bulk crystal in our DFT code (5 atoms): 16 s on 16 vCPUs (Intel Xeon).", "HSE06 band edges of a bulk crystal in our DFT code (16 atoms): 5 s on 60 vCPUs (AMD EPYC).", "r²SCAN+rVV10 relaxation of a slab in our DFT code, 3 runs (50 to 106 atoms): 30 to 341 s each on 16 vCPUs (Intel Xeon).", "r²SCAN+rVV10 single point of a slab in our DFT code, 3 runs (50 to 106 atoms): 68 to 431 s each on 16 vCPUs (Intel Xeon)."]}